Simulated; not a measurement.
{"step": "CNH2* → CNH* + H*", "face": "hexagonal MoSi₂(10-11)", "method": "r²SCAN+rVV10 single points in two plane-wave PAW programs, our DFT code and VASP 6.6.1 (at 600 eV, mostly on its GW or hard potentials, with real-space projectors and from a rough start in RPBE), on a saddle and the minima on its two sides, as rev-vdW-DF2 made them from a learned potential's path. They share the slab of 60 atoms, the k-mesh and the smearing. Both values are without spin, so that they can be compared. rev-vdW-DF2 found no moment at the saddle, though r²SCAN may have a lower, magnetic state. The minima needn't be the lowest states of the reactants and products, and a star marks what is adsorbed. This tests the programs, and says nothing of the functional's own error.", "bonded": {"before": "C to 1 Mo and 2 Si; N to 1 Mo", "top": "C to 1 Mo and 2 Si; N to 1 Mo; H to 1 Mo and 1 Si", "after": "C to 1 Mo and 2 Si; N to 1 Mo; H to 1 Mo and 1 Si"}, "top_above_the_minimum_before_it_eV": {"our DFT code": 1.086, "VASP": 1.085, "difference": "0.001 eV, 0.1% of their mean size"}, "top_above_the_minimum_after_it_eV": {"our DFT code": 0.119, "VASP": 0.118, "difference": "0.001 eV, 0.8% of their mean size"}, "run_times": ["r²SCAN+rVV10 single point on a slab in our DFT code, with a search for lower electronic states, 3 runs (64 atoms): 61 to 84 s each on 16 vCPUs (AMD EPYC)."]}